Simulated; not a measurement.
{"film": "amorphous In–Ga–Zn oxide (In:Ga:Zn = 2:1:1)", "defect": "one added O", "series": "Added O atoms in amorphous In–Ga–Zn oxide (In:Ga:Zn = 2:1:1), from site to site", "method": "Plane-wave PAW DFT in our DFT code, at the one k-point (¼, ¼, ¼) and at the film's own fixed lattice. r²SCAN found the structures, with the middle of a smooth cutoff at 330 eV in the searches and then at 540 eV. HSE06, DD-PBE0 and HISS are single points at those structures, at 510 eV. DD-PBE0 has 1/ε∞ = 0.267 of exact exchange, by the film's calculated ε∞, and HISS is a double range-separated hybrid. An even number of electrons was relaxed without spin, and then tested for a lower magnetic state in r²SCAN, but in the hybrids only at a peroxide's saddles with a narrow gap. \"HSE06, relaxed\" is no single point, but has each structure converged again in HSE06. At each charge DFT relaxed starting structures about the site. Where a first round of those gave a form of the wanted sort, with an even number of electrons, a learned potential proposed more. The lowest form of that sort was taken, which needn't be the lowest in the cell. Where hops were searched, it then settled, step by step, into any lower minimum that it reaches with its charge kept, either over less than 0.2 eV or, if that minimum is no hop away, by a way no higher than its lowest hop. The film wasn't annealed about it. At −2 the added O is an oxide ion like the rest, and is taken to be the one that is left over when all O are matched to the perfect film's sites by the least movement. At 0 two O are bonded, as a peroxide. The first starts lay within about 3.5 Å of the chosen O, and were followed wherever they relaxed to. The charge −1, which has one hole within 4.2 Å of the added O, was searched from their forms. A single hole counts as trapped if two atoms have at least 0.45 of its spin in r²SCAN, by Hirshfeld's moments. r²SCAN tends to spread a hole, and to distort the film too little about it. It may find none where a hybrid would, and the hybrids' single points may bind one too weakly. That, or a missed form, would make the correlation energy U too low. So a hole was also relaxed in HSE06 directly, with the metals pushed back from one O near the defect, and the spin set there. It began from r²SCAN's lowest minimum, or from the form with no hole, and r²SCAN's starts may include its result. In \"HSE06, relaxed\", levels and comparisons between sites take the lower of the two forms, unless that hole went over 4.2 Å away. Where it's over 0.1 eV the lower, those comparisons leave out the other methods' values that involve this charge, as a film's means always do. They leave out those values in every method where HSE06's hole didn't stay at the defect, and r²SCAN's lies over 0.2 eV above one that spread or went elsewhere. A hop moves the defect by over 1.5 Å, or changes which anions are bonded to each other. It keeps its charge all the way, and in r²SCAN has a barrier back of at least 0.15 eV. Ways on which the charge leaves for a band weren't aimed at, and don't count. An oxide ion often moves by pushing on the next, so any O within 3 Å of it may make that move. But where the spare's own place moves no more than 1.5 Å, it's called a rearrangement, and isn't ranked among the ion's hops. A peroxide's paths were searched without spin, so a lower one on which its two holes part would be missed. A hop's barrier is r²SCAN's highest saddle over the start, with no zero-point energy or correction for images. Where it has several, those within 0.1 eV of that one were tested too, and some lower ones, as where its prefactor is large. So was every saddle at which a peroxide's bond is over 1.6 Å long, or shared with a third O, as the hybrids raise those. Its rate adds the waiting time over any of them that lengthens the wait by a quarter or more in some method. An untested one may still be the slowest. A rate is along that one way, and counts no time in any minimum but the start. A hop's end may fall further. A single hop may be undone, so these aren't the activation energies of diffusion. Climbing-image nudged elastic bands (NEBs) ran towards the likeliest neighbouring minima. A saddle was sought at each hump, and any that converged was relaxed down both sides, until saddles, or NEBs with no hump, joined the two ends, or a few rounds had run. The lowest hops found are given, with each sort of end in turn. Rates are from harmonic transition-state theory with quantum modes and no thermal expansion, times Skodje and Truhlar's tunnelling factor for a parabolic barrier. A prefactor is one saddle's rate divided by exp(−barrier/kT), so it includes the zero-point energy, which the barrier leaves out. Every method's rate has r²SCAN's prefactor, in which any other mode within 15 cm⁻¹ of zero counts as 15. The modes are the whole cell's, at the lower cutoff. Structures and charges are r²SCAN's. A way that was still unjoined after a few rounds of NEBs was dropped, unless those put it under every joined hop, in which case more were run. In, Ga and Zn count as bonded to O, F or N within 2.65, 2.35 and 2.5 Å, and to Cl within 0.35 more. Two anions are bonded within 2.1 Å, or 2.3 with Cl. A metal's count of O leaves out an added O₂. Its bond to O is broken or made if it passes that length by 0.15 Å on both sides.", "film's_making": "The film is modelled by 8 cubic, periodic and stoichiometric cells of 171 atoms, with no surface and no hydrogen of their own. A learned potential cooled each from a melt, at 10 K/ps from 1,900 to 700 K, at no pressure. r²SCAN relaxed the cells to zero pressure, though a cube keeps a shear stress of about 1 GPa, and aged them: it put a vacancy (neutral, and +2) or a proton at each O, or a hydride beside each metal atom, relaxed, undid that and relaxed again, and kept any form that was over 0.04 eV lower with no O–O or metal–metal bond. A wider search can still find lower ones. A sputtered or ALD film isn't made so, and its structure may differ.", "known_errors": "At 14 sites of seven such defects in two compositions, r²SCAN's search was repeated with about twice the starts and paths. Two, of F and Cl in an O's place, found lower starts and hadn't ended. Of the others' 14 lowest barriers, eight stayed within 0.05 eV, and six fell, by 3 to 23%, so a lower hop is often missed. Converged again in cells four times as large, in r²SCAN at the lower cutoff, 13 barriers moved by 0.06 eV (root mean square; 4% of their mean), and one of them by about 20%. Another, which moves 26 atoms, didn't converge there. At the same structures, 94 r²SCAN barriers, none of them O₂'s, differed in VASP by 0.05 eV (root mean square; 4% of their mean), and the oxide ion's by 9%. Against the RPA at the same structures, 131 barriers of F, Cl, N₂ and the oxide ion differed by 8% in r²SCAN, 4% in HSE06, 5% in DD-PBE0 and 14% in HISS (root mean squares, over their mean of 1.3 eV). But 31 of a peroxide were on average 5% under the RPA's in r²SCAN, and 28% over it in HSE06, 33% in DD-PBE0 and 55% in HISS. These defects' prefactors weren't tested, and nor was the harmonic approximation.", "lab_check": "We know of no measured barrier or rate that is surely this defect's, so these values are unchecked.", "cell": {"atoms": "In36 Ga18 Zn18 O99", "side_Å": 12.94, "film's_density_g/cm³": 6.1}, "site": "cell 8, site 152, an O that was chosen at random, apart from its cell's others", "charges": [{"charge": "−2", "start": {"it_is": "an oxide ion", "its_anions": [{"atom": "O", "its_metals_(and_how_many_O_each_has)": "Ga at 1.86 Å (5 O), Zn at 2.04 Å (4 O), In at 2.15 Å (6 O), Zn at 2.28 Å (5 O)", "Bader_charge_e": -1.29}]}, "other_charges'_lowest_forms,_with_electrons_at_the_conduction_edge": {"0": {"away_Å": 5.1, "over_this_start,_with_that_move_but_no_barrier_eV": {"r²SCAN": 0.38, "HSE06": 0.68, "DD-PBE0": 1.42, "HISS": 1.58, "HSE06, relaxed": 0.74}}, "−1": {"away_Å": 0.5, "over_this_start,_with_that_move_but_no_barrier_eV": {"r²SCAN": 0.45, "HSE06": 0.75, "DD-PBE0": 1.12, "HISS": 1.17, "HSE06, relaxed": 0.79}}}, "search": "43 relaxations at neighbouring places, 23 NEBs and 23 saddles, some of which may be the same", "hops": [{"hop": "the spare oxide ion moves on", "the_spare's_place_moves,_whichever_O_takes_it,_by_Å": 2.87, "saddles_on_the_way": 3, "film's_change": {"furthest_move": "O by 1.94 Å", "move_over_0.5_Å": "8 O and 1 Ga", "bonds_broken": "6 In–O and 3 Zn–O", "bonds_made": "5 In–O, 1 Ga–O and 1 Zn–O"}, "saddle": {"its_unstable_mode_moves_most": "O", "moving_O's_metals": "Ga at 1.80 Å (4 O), Ga at 1.90 Å (5 O)", "atoms_within_3.5_Å_of_the_moving_O_xyz": "O 0.00 0.00 0.00; Ga 0.49 -1.41 -1.00; Ga -1.74 0.43 0.61; O 2.24 1.05 0.66; O -2.39 0.36 -1.11; O -1.55 -0.68 2.08; In 0.34 -1.78 2.01; O 0.31 -2.80 0.19; Zn 1.43 2.51 -0.18; O 2.37 -1.19 -1.37; O -1.74 2.21 1.25; In -1.33 1.69 -2.30; O -0.58 -2.01 -2.36; Ga 3.28 -0.25 0.02; O 0.39 0.77 -3.26; O -0.03 3.16 -1.21; Zn -2.32 -1.20 -2.22; O 1.21 -0.38 3.26", "imaginary_wavenumber_cm⁻¹": 106}, "end": {"it_is": "an oxide ion", "its_anions": [{"atom": "O", "its_metals_(and_how_many_O_each_has)": "Ga at 1.82 Å (4 O), Ga at 1.94 Å (5 O), In at 2.09 Å (5 O)", "Bader_charge_e": -1.3}]}, "end_over_the_start_eV": {"r²SCAN": 0.38, "HSE06": 0.33, "DD-PBE0": 0.32, "HISS": 0.24, "HSE06, relaxed": 0.29}, "barrier_eV": {"r²SCAN": 0.57, "HSE06": 0.51, "DD-PBE0": 0.51, "HISS": 0.43, "HSE06, relaxed": 0.51}, "barrier's_range_across_methods": {"eV": 0.14, "percent_of_their_mean": 28}, "zero-point_change_eV": 0.02, "rates": {"100 °C": {"prefactor_THz": 5.4, "log10_of_the_rate_per_second": {"r²SCAN": 5.0, "HSE06": 5.9, "DD-PBE0": 5.9, "HISS": 6.9, "HSE06, relaxed": 5.8}, "range_in_decades": 1.9}, "250 °C": {"prefactor_THz": 6.4, "log10_of_the_rate_per_second": {"r²SCAN": 7.3, "HSE06": 7.9, "DD-PBE0": 7.9, "HISS": 8.7, "HSE06, relaxed": 7.9}, "range_in_decades": 1.4}, "400 °C": {"prefactor_THz": 6.9, "log10_of_the_rate_per_second": {"r²SCAN": 8.6, "HSE06": 9.0, "DD-PBE0": 9.1, "HISS": 9.6, "HSE06, relaxed": 9.0}, "range_in_decades": 1.1}}}, {"hop": "the spare oxide ion moves on", "the_spare's_place_moves,_whichever_O_takes_it,_by_Å": 3.93, "saddles_on_the_way": 2, "film's_change": {"furthest_move": "O by 2.16 Å", "move_over_0.5_Å": "4 O", "bonds_broken": "3 In–O and 1 Zn–O", "bonds_made": "3 In–O, 1 Ga–O and 1 Zn–O"}, "saddle": {"its_unstable_mode_moves_most": "O", "moving_O's_metals": "Ga at 1.81 Å (5 O), Zn at 2.04 Å (4 O), In at 2.05 Å (6 O)", "atoms_within_3.5_Å_of_the_moving_O_xyz": "O 0.00 0.00 0.00; Ga -1.20 -0.84 1.07; Zn 1.67 1.11 0.38; In -0.55 0.72 -1.84; O 0.74 2.34 -0.75; O -0.77 -2.49 0.04; O 2.51 -0.39 1.20; O -1.72 0.98 2.15; Zn -0.75 2.80 0.41; Ga 1.04 -2.75 -0.62; O 1.04 -0.37 -2.89; O -2.15 2.09 -0.81; O -3.00 -0.58 0.56; O -0.65 -1.70 2.60; O 1.55 1.96 2.20; O -1.70 -0.85 -2.83; Zn -1.67 -2.54 -1.64", "imaginary_wavenumber_cm⁻¹": 39}, "end": {"it_is": "an oxide ion", "its_anions": [{"atom": "O", "its_metals_(and_how_many_O_each_has)": "Zn at 1.88 Å (4 O), Ga at 1.95 Å (5 O), Ga at 2.03 Å (5 O), In at 2.16 Å (7 O)", "Bader_charge_e": -1.31}]}, "end_over_the_start_eV": {"r²SCAN": 0.37, "HSE06": 0.37, "DD-PBE0": 0.38, "HISS": 0.43, "HSE06, relaxed": 0.36}, "barrier_eV": {"r²SCAN": 0.59, "HSE06": 0.57, "DD-PBE0": 0.57, "HISS": 0.58}, "barrier's_range_across_methods": {"eV": 0.03, "percent_of_their_mean": 5}, "zero-point_change_eV": -0.01, "other_saddles_that_slow_it": [{"over_r²SCAN's_highest_eV": {"r²SCAN": -0.17, "HSE06": -0.14, "DD-PBE0": -0.14, "HISS": -0.16}, "imaginary_wavenumber_cm⁻¹": 122, "zero-point_change_eV": 0.0, "prefactor_THz": {"100 °C": 2.3, "250 °C": 2.4, "400 °C": 2.5}}], "rates": {"100 °C": {"prefactor_THz": 25.0, "log10_of_the_rate_per_second": {"r²SCAN": 5.4, "HSE06": 5.7, "DD-PBE0": 5.6, "HISS": 5.5}, "range_in_decades": 0.3}, "250 °C": {"prefactor_THz": 26.0, "log10_of_the_rate_per_second": {"r²SCAN": 7.6, "HSE06": 7.8, "DD-PBE0": 7.8, "HISS": 7.7}, "range_in_decades": 0.2}, "400 °C": {"prefactor_THz": 26.0, "log10_of_the_rate_per_second": {"r²SCAN": 8.8, "HSE06": 8.9, "DD-PBE0": 8.9, "HISS": 8.8}, "range_in_decades": 0.1}}, "notes": ["At the saddle, a run in relaxed HSE06 failed.", "Its rates count the other saddle given too, while the barrier and the prefactor beside them are those of r²SCAN's highest alone. A height over it is from single points at both saddles, as the search left them, with spin tested only at a narrow gap."]}], "barriers_of_the_other_hops_that_were_found,_in_r²SCAN_at_the_lower_cutoff_eV": [0.62, 0.64, 0.81, 1.63], "notes": ["While its hops were searched, it settled 0.09 eV under the first search's lowest form, in r²SCAN, and they start from there.", "r²SCAN's search also met a minimum 0.86 eV under the start, with the defect 4.9 Å away and 9 of the atoms moved by over 0.5 Å.", "In r²SCAN, another charge's lowest form lies under the top of every hop that was found, so it may sooner change its charge. Doing so in place may take more."]}, {"charge": "0", "start": {"it_is": "a peroxide ion", "bonds": ["O–O at 1.473 Å"], "its_anions": [{"atom": "O", "its_metals_(and_how_many_O_each_has)": "In at 2.12 Å (6 O), In at 2.22 Å (6 O)", "Bader_charge_e": -0.72}, {"atom": "O", "its_metals_(and_how_many_O_each_has)": "Zn at 2.01 Å (4 O), In at 2.16 Å (6 O)", "Bader_charge_e": -0.7}]}, "other_charges'_lowest_forms,_with_electrons_at_the_conduction_edge": {"−1": {"away_Å": 4.8, "over_this_start,_with_that_move_but_no_barrier_eV": {"r²SCAN": 0.06, "HSE06": 0.07, "DD-PBE0": -0.31, "HISS": -0.41, "HSE06, relaxed": 0.05}}, "−2": {"away_Å": 5.1, "over_this_start,_with_that_move_but_no_barrier_eV": {"r²SCAN": -0.38, "HSE06": -0.68, "DD-PBE0": -1.42, "HISS": -1.58, "HSE06, relaxed": -0.74}}}, "search": "36 relaxations at neighbouring places, 19 NEBs and 23 saddles, some of which may be the same", "hops": [{"hop": "the O–O bond passes to another pair of O", "saddles_on_the_way": 2, "film's_change": {"furthest_move": "O by 2.07 Å", "move_over_0.5_Å": "2 O", "bonds_broken": "1 In–O", "bonds_made": "1 In–O and 1 Zn–O"}, "saddle": {"its_unstable_mode_moves_most": "O", "bonds": ["O–O at 2.004 Å", "O–O at 1.825 Å"], "its_anions": [{"atom": "O", "its_metals_(and_how_many_O_each_has)": "In at 2.13 Å (6 O), In at 2.20 Å (7 O), In at 2.21 Å (6 O)", "Bader_charge_e": -1.11}, {"atom": "O", "its_metals_(and_how_many_O_each_has)": "Ga at 1.92 Å (5 O), Zn at 2.15 Å (5 O), In at 2.21 Å (6 O)", "Bader_charge_e": -1.01}, {"atom": "O", "its_metals_(and_how_many_O_each_has)": "Zn at 1.91 Å (5 O), In at 2.33 Å (7 O)", "Bader_charge_e": -0.64}], "moving_O's_metals": "Zn at 1.91 Å (5 O), In at 2.33 Å (7 O)", "atoms_within_3.5_Å_of_the_moving_O_xyz": "O 0.00 0.00 0.00; O -0.44 0.10 -1.77; Zn 1.47 0.71 -1.00; O 0.59 -0.53 1.84; In -1.03 0.96 1.86; O 0.90 -2.33 -0.61; Ga -0.42 -1.81 -1.99; O -2.59 0.97 0.45; Zn -2.67 -0.51 -0.71; O 0.06 2.63 1.29; In 2.19 -1.80 1.24; O -2.11 -2.22 -1.36; In -0.68 -2.19 2.57; O 3.17 -0.10 -1.39; O 1.33 2.22 -2.31; O 2.79 2.09 0.22", "imaginary_wavenumber_cm⁻¹": 325}, "end": {"it_is": "a peroxide ion", "bonds": ["O–O at 1.484 Å"], "its_anions": [{"atom": "O", "its_metals_(and_how_many_O_each_has)": "Ga at 1.97 Å (5 O), In at 2.24 Å (6 O), Zn at 2.39 Å (5 O)", "Bader_charge_e": -0.76}, {"atom": "O", "its_metals_(and_how_many_O_each_has)": "Zn at 1.85 Å (4 O), In at 2.48 Å (7 O)", "Bader_charge_e": -0.66}]}, "end_over_the_start_eV": {"r²SCAN": 0.97, "HSE06": 1.0, "DD-PBE0": 0.99, "HISS": 0.99, "HSE06, relaxed": 0.99}, "barrier_eV": {"r²SCAN": 1.44, "HSE06": 1.81, "DD-PBE0": 1.85, "HISS": 2.12, "HSE06, relaxed": 1.81}, "barrier's_range_across_methods": {"eV": 0.68, "percent_of_their_mean": 38}, "zero-point_change_eV": -0.04, "rates": {"100 °C": {"prefactor_THz": 12.0, "log10_of_the_rate_per_second": {"r²SCAN": -6.3, "HSE06": -11.3, "DD-PBE0": -11.9, "HISS": -15.5, "HSE06, relaxed": -11.4}, "range_in_decades": 9.2}, "250 °C": {"prefactor_THz": 10.0, "log10_of_the_rate_per_second": {"r²SCAN": -0.8, "HSE06": -4.4, "DD-PBE0": -4.8, "HISS": -7.4, "HSE06, relaxed": -4.4}, "range_in_decades": 6.6}, "400 °C": {"prefactor_THz": 9.5, "log10_of_the_rate_per_second": {"r²SCAN": 2.2, "HSE06": -0.5, "DD-PBE0": -0.9, "HISS": -2.9, "HSE06, relaxed": -0.6}, "range_in_decades": 5.1}}}], "barriers_of_the_other_hops_that_were_found,_in_r²SCAN_at_the_lower_cutoff_eV": [1.52, 1.61, 1.77, 1.97, 2.1, 2.34], "notes": ["In r²SCAN, HSE06, DD-PBE0, HISS and relaxed HSE06, another charge's lowest form lies under the top of every hop that was found, so it may sooner change its charge in a film that has free electrons. Doing so in place may take more."]}], "note_on_the_runs": "A run of rough relaxations has up to four, with the time of all and the steps of the longest.", "run_times": ["rough r²SCAN relaxations of a search, in our DFT code, 21 runs (172 atoms): 324 to 1,656 s each on 4 vCPUs (AMD EPYC, Intel Xeon).", "rough r²SCAN bands, with their saddles and descents, in our DFT code, 42 runs (172 atoms): 181 to 6,311 s each on 4 vCPUs (AMD EPYC, Intel Xeon).", "r²SCAN saddle search and single point, in our DFT code, 3 runs (172 atoms): 320 to 659 s each on 8 vCPUs (AMD EPYC, Intel Xeon).", "single points in HSE06, DD-PBE0, HISS, with the search for lower states, in our DFT code, 2 runs (172 atoms): 41 to 44 s each on one H100.", "HSE06 saddle search and single point, in our DFT code, 2 runs (172 atoms): 29 to 32 s each on one H100.", "r²SCAN relaxation and single point, in our DFT code, 3 runs (172 atoms): 209 to 529 s each on 8 vCPUs (AMD EPYC, Intel Xeon).", "HSE06 relaxation and single point, in our DFT code, 2 runs (172 atoms): 27 to 28 s each on one H100.", "the whole cell's rough r²SCAN force constants, by finite differences, in our DFT code, 6 runs (172 atoms): 189 to 236 s each on one H100.", "single points in HSE06, DD-PBE0, HISS, with the search for lower states, in our DFT code, 4 runs (172 atoms): 640 to 1,352 s each on 16 vCPUs (AMD EPYC).", "HSE06 relaxation and single point, in our DFT code (172 atoms): 389 s on 16 vCPUs (AMD EPYC).", "single points in r²SCAN, HSE06, DD-PBE0, HISS, with the search for lower states, in our DFT code, 2 runs (172 atoms): 71 to 89 s each on one H100."]}